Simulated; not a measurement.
{"material": "R3c LiNbO₃(11-20) on P2₁/m ZrSe₃(001)", "family": "junctions of semiconductors and insulators", "design": {"substrate": "ZrSe3", "film": "LiNbO3", "fit": 1}, "method": "One abrupt interface between two stoichiometric slabs in vacuum, at 0 K, with the film strained to the substrate. Indices are on the axes of each space group's standard setting. Each crystal was relaxed beforehand in r²SCAN+rVV10 in VASP. The learned potential PET-MAD ranked its faces and endings, and with D3 chose the arrangement, and but for magnetic metals and some other magnets set the film's thinning and inner displacements and each slab's far face, which DFT holds as they are. r²SCAN+rVV10 in our DFT code (PAW, 480 eV, dipole correction) relaxed up to 6 Å on each side of the interface, and the same atoms of each slab alone, for up to three pairs of endings. The values are those of the pair with the highest work of separation less the cost of its two cuts, which is the potential's less what the bare slabs gain in DFT. Band edges are those of the unstrained bulk crystals in HSE06, plus any spin–orbit shift from r²SCAN in VASP, lined up by the atoms' potentials in each slab's middle, and followed to the interface along any field there.", "check_against_measurements": {"summary": "The valence offsets were compared with published measurements on 103 pairs, whatever face was measured, and the conduction offsets on 40, many of them derived from measured gaps. They were 0.91 and 0.93 eV off (root mean square). Half of the valence offsets were within 0.38 eV, but 19 missed by over 1 eV, and the worst by 3.9 eV. Sorted afterwards, those with a face that is said to be made neutral by a partly filled plane, or with a warning of a field, did no better than predicting no change, and those with a gap of over 6 eV were about 1.2 eV off. The work and the dipole are unchecked. About a fifth of the library was added after this comparison: most of its magnets, ordered alloys and semimetals, every crystal of over 24 atoms, and those with Pr, Nd or a noble gas.", "properties": {"valence offset": {"bar": "missed, with a mean error in a change of 0.92 eV, against a bar of 0.35 and 1.76 for predicting no change", "least_change_taken_as_resolved": "0.95 eV"}, "conduction offset": {"bar": "missed, with a mean error in a change of 0.70 eV, against a bar of 0.35 and 1.42 for predicting no change", "least_change_taken_as_resolved": "0.95 eV"}}}, "known_limit": "Our DFT code often warns that a k-mesh, which is shifted off Γ, lacks the crystal's symmetry. For 107 bulk crystals with that warning, the HSE06 gaps were within 0.1 eV of VASP's. Its effect on the slabs is untested.", "warnings": ["Nothing tests how far the two crystals would react in time, or whether this interface could be grown. Other faces, endings or oxygen contents can give very different values."], "caution": "Some of these results are doubtful; see the notes after them.", "substrate": {"formula": "ZrSe3", "space_group": "P2_1/m", "lattice_lengths_A": [5.418, 3.761, 9.544], "face": "(001)", "cells_in_the_ending": 1, "outer_planes_before_relaxing": "Se₂, Zr at 1.7 Å, Se at 2.6 Å", "on_the_relaxed_bare_face": "each element's outermost atom lies at a depth of 0.0 Å for Se and 1.6 Å for Zr", "hse06_gap_eV": 0.95, "r2scan_rvv10_gap_without_spin_orbit_coupling_eV": 0.56, "spin_orbit_coupling_included": true, "bare_ionisation_energy_eV": 5.71, "bare_electron_affinity_eV": 4.77}, "film": {"formula": "LiNbO3", "space_group": "R3c", "lattice_lengths_A": [5.112, 5.112, 13.817], "face": "(11-20)", "cells_in_the_ending": 1, "outer_planes_before_relaxing": "O, O at 0.7 Å, O at 1.0 Å, Li₂Nb₂ at 1.7 Å (the cut goes through a plane of O₃, and leaves it partly filled, with O)", "on_the_relaxed_bare_face": "each element's outermost atom lies at a depth of 0.0 Å for O, 0.8 Å for Li and 0.9 Å for Nb", "note": "The lattice lengths are the unstrained crystal's, and the bare levels the strained film's.", "hse06_gap_eV": 5.04, "r2scan_rvv10_gap_without_spin_orbit_coupling_eV": 4.02, "spin_orbit_coupling_included": true, "bare_ionisation_energy_eV": 8.56, "bare_electron_affinity_eV": 3.52}, "fit": "1 cell of LiNbO₃(11-20) on 2 of ZrSe₃(001), with [1-10-1] along [100], in 40.8 Å² and 128 atoms; the film is strained by +4.8% and −4.6% in the plane and +0.5% along its normal", "values": {"valence_offset_eV": -2.12, "conduction_offset_eV": 1.96, "work_of_separation_J_per_m2": 0.29, "shortest_distance_across_A": 3.0, "interface_dipole_eV": 0.72, "alignment": "straddling (type I), with the lower conduction edge in ZrSe₃ and the higher valence edge in ZrSe₃"}, "standard_errors": {}, "definitions": {"valence_offset_eV": "The film's valence edge less the substrate's.", "conduction_offset_eV": "The film's conduction edge less the substrate's.", "work_of_separation_J_per_m2": "The energy to part the interface into two relaxed slabs, with the film still strained.", "shortest_distance_across_A": "The shortest distance between an atom of the substrate and one of the film.", "interface_dipole_eV": "How far joining raises the film's levels against the substrate's, from where a common vacuum level puts them."}, "search": ["the learned potential PET-MAD, with D3's dispersion, relaxed 32 placings of 2 pairs of endings, and has a work of separation of 0.33 J/m² for this one", "ZrSe₃ ends, before relaxing and in one cell of its face, in Se₂, Zr at 1.7 Å, Se at 2.6 Å", "LiNbO₃ ends, before relaxing and in one cell of its face, in O, O at 0.7 Å, O at 1.0 Å, Li₂Nb₂ at 1.7 Å (the cut goes through a plane of O₃, and leaves it partly filled, with O)"], "other_endings": ["in the same DFT with LiNbO₃ ending in O₂, O at 0.3 Å, Li₂Nb₂ at 1.0 Å, O₂ at 1.8 Å, which ranks 0.10 J/m² behind: valence offset −2.16 eV, conduction offset +1.93 eV, dipole +0.40 eV and work of separation 0.31 J/m², with a bare ionisation energy of 8.27 eV for LiNbO₃ and O–Se nearest across (its joined cell's furthest atom, of O, moved 0.89 Å)"], "bonding": "shortest distance across 3.00 Å (O–Se, the film's atom first); contacts within 1.17 times their covalent radii and 0.7 Å of both atoms' shortest: none", "structure": {"cell_A": [[0.0, 5.418, 0.0], [-7.522, 0.0, 0.0], [0.0, 0.0, 61.44]], "symbols": "Se Se Zr Se Se Zr Se Se Se Se Zr Se Se Zr Se Se Se Se Zr Se Se Zr Se Se Se Se Zr Se Se Zr Se Se Se Se Zr Se Se Zr Se Se Se Se Zr Se Se Zr Se Se O O O Li Li Nb Nb O O O O O O Li Li Nb Nb O O O O O O Li Li Nb Nb O O O O O O Li Li Nb Nb O O O O O O Li Li Nb Nb O O O O O O Li Li Nb Nb O O O O O O Li Li Nb Nb O O O O O O Li Li Nb Nb O O O", "substrate_atoms": 48, "positions_from_the_learned_potential_A": [[-2.82, 5.23, 6.79], [-2.83, 2.16, 6.81], [-0.94, 0.98, 8.43], [-0.94, 3.69, 9.42], [-2.82, 0.98, 10.42], [-2.82, 3.69, 11.4], [-0.94, 2.49, 13.01], [-0.94, 4.84, 13.06], [-2.82, 1.06, 16.24], [-2.82, 3.41, 16.3], [-0.94, 2.21, 17.9], [-0.94, 4.92, 18.88], [-2.82, 2.21, 19.89], [-2.82, 4.92, 20.87], [-0.94, 3.72, 22.47], [-0.94, 0.66, 22.53], [-2.82, 2.29, 25.71], [-2.82, 4.64, 25.76], [-0.94, 3.45, 27.37], [-0.94, 0.75, 28.35], [-2.82, 3.44, 29.36], [-2.81, 0.74, 30.35], [-0.94, 4.87, 31.8], [-0.92, 1.78, 32.14], [-6.58, 5.23, 6.79], [-6.59, 2.16, 6.81], [-4.7, 0.98, 8.43], [-4.7, 3.69, 9.42], [-6.58, 0.98, 10.42], [-6.58, 3.69, 11.4], [-4.7, 2.49, 13.01], [-4.7, 4.84, 13.06], [-6.58, 1.06, 16.24], [-6.58, 3.41, 16.3], [-4.7, 2.21, 17.9], [-4.7, 4.92, 18.88], [-6.58, 2.21, 19.89], [-6.58, 4.92, 20.87], [-4.7, 3.72, 22.47], [-4.7, 0.66, 22.53], [-6.58, 2.29, 25.71], [-6.58, 4.64, 25.76], [-4.7, 3.45, 27.37], [-4.69, 0.75, 28.35], [-6.58, 3.43, 29.35], [-6.58, 0.72, 30.34], [-4.67, 4.87, 31.8], [-4.73, 1.79, 32.14], [-5.15, 1.14, 54.65], [-0.72, 1.01, 54.51], [-2.91, 4.5, 54.28], [-3.06, 2.58, 53.41], [-6.77, 2.23, 53.76], [-4.68, 5.15, 53.71], [-0.99, 4.94, 53.61], [-6.58, 4.33, 53.68], [-1.34, 2.96, 52.64], [-3.96, 0.81, 52.36], [-4.35, 3.54, 52.14], [-1.19, 0.21, 51.91], [-6.54, 1.78, 51.7], [-6.88, 5.23, 50.81], [-3.12, 5.1, 50.99], [-1.01, 2.16, 51.01], [-4.81, 2.14, 51.01], [-2.76, 1.97, 50.36], [-5.09, 0.24, 50.04], [-0.31, 3.6, 49.99], [-0.38, 0.88, 49.43], [-5.07, 2.96, 49.34], [-2.77, 4.61, 49.07], [-3.09, 2.43, 48.4], [-6.85, 2.43, 48.43], [-4.78, 4.83, 48.4], [-1.02, 4.83, 48.43], [-6.54, 4.61, 47.75], [-1.31, 2.96, 47.49], [-4.13, 0.87, 47.39], [-4.13, 3.58, 46.87], [-1.31, 0.25, 46.77], [-6.53, 1.9, 46.5], [-6.85, 5.14, 45.83], [-3.09, 5.14, 45.86], [-1.02, 2.12, 45.83], [-4.78, 2.12, 45.86], [-2.77, 1.9, 45.19], [-5.07, 0.25, 44.92], [-0.36, 3.58, 44.83], [-0.36, 0.87, 44.3], [-5.08, 2.96, 44.2], [-2.77, 4.61, 43.94], [-3.09, 2.43, 43.27], [-6.85, 2.43, 43.29], [-4.78, 4.83, 43.26], [-1.02, 4.83, 43.29], [-6.54, 4.61, 42.62], [-1.31, 2.96, 42.36], [-4.13, 0.87, 42.26], [-4.13, 3.58, 41.73], [-1.31, 0.25, 41.63], [-6.53, 1.9, 41.37], [-6.85, 5.14, 40.7], [-3.09, 5.14, 40.72], [-1.02, 2.12, 40.7], [-4.78, 2.12, 40.72], [-2.77, 1.9, 40.05], [-5.04, 0.28, 39.72], [-0.42, 3.59, 39.69], [-0.32, 0.9, 39.14], [-5.15, 3.0, 39.14], [-2.77, 4.64, 38.72], [-2.91, 2.55, 38.2], [-6.9, 2.54, 38.32], [-4.79, 4.82, 38.08], [-0.99, 4.9, 38.08], [-6.57, 4.5, 37.43], [-1.18, 2.94, 37.19], [-4.39, 0.66, 36.78], [-4.04, 3.32, 36.86], [-1.35, 0.32, 36.48], [-6.58, 1.65, 35.4], [-6.68, 4.99, 35.4], [-3.0, 5.34, 35.58], [-0.96, 2.29, 35.46], [-4.67, 2.41, 35.37], [-2.85, 1.86, 34.82], [-0.68, 3.84, 34.67], [-5.11, 3.94, 34.59]], "relaxed_positions_A": [[-2.82, 5.23, 6.79], [-2.83, 2.16, 6.81], [-0.94, 0.98, 8.43], [-0.94, 3.69, 9.42], [-2.82, 0.98, 10.42], [-2.82, 3.69, 11.4], [-0.94, 2.49, 13.01], [-0.94, 4.84, 13.06], [-2.82, 1.06, 16.24], [-2.82, 3.41, 16.3], [-0.94, 2.21, 17.9], [-0.94, 4.92, 18.88], [-2.82, 2.21, 19.89], [-2.82, 4.92, 20.87], [-0.94, 3.72, 22.47], [-0.94, 0.66, 22.53], [-2.82, 2.29, 25.71], [-2.82, 4.64, 25.76], [-0.94, 3.45, 27.37], [-0.94, 0.74, 28.34], [-2.82, 3.43, 29.36], [-2.82, 0.74, 30.33], [-0.94, 4.87, 31.81], [-0.92, 1.79, 32.11], [-6.58, 5.23, 6.79], [-6.59, 2.16, 6.81], [-4.7, 0.98, 8.43], [-4.7, 3.69, 9.42], [-6.58, 0.98, 10.42], [-6.58, 3.69, 11.4], [-4.7, 2.49, 13.01], [-4.7, 4.84, 13.06], [-6.58, 1.06, 16.24], [-6.58, 3.41, 16.3], [-4.7, 2.21, 17.9], [-4.7, 4.92, 18.88], [-6.58, 2.21, 19.89], [-6.58, 4.92, 20.87], [-4.7, 3.72, 22.47], [-4.7, 0.66, 22.53], [-6.58, 2.29, 25.71], [-6.58, 4.64, 25.76], [-4.7, 3.45, 27.37], [-4.7, 0.74, 28.34], [-6.58, 3.43, 29.35], [-6.58, 0.72, 30.32], [-4.68, 4.88, 31.8], [-4.73, 1.8, 32.1], [-5.15, 1.15, 54.69], [-0.71, 1.02, 54.55], [-2.91, 4.51, 54.31], [-3.05, 2.59, 53.44], [-6.77, 2.24, 53.79], [-4.67, 5.16, 53.74], [-0.98, 4.95, 53.65], [-6.58, 4.34, 53.71], [-1.34, 2.97, 52.68], [-3.96, 0.83, 52.39], [-4.35, 3.56, 52.17], [-1.19, 0.22, 51.94], [-6.53, 1.8, 51.74], [-6.88, 5.24, 50.85], [-3.11, 5.11, 51.02], [-1.0, 2.18, 51.04], [-4.8, 2.16, 51.05], [-2.75, 1.98, 50.39], [-5.09, 0.26, 50.08], [-0.31, 3.61, 50.02], [-0.38, 0.89, 49.47], [-5.06, 2.97, 49.38], [-2.77, 4.62, 49.11], [-3.09, 2.44, 48.44], [-6.84, 2.44, 48.46], [-4.78, 4.84, 48.44], [-1.02, 4.84, 48.46], [-6.53, 4.62, 47.79], [-1.31, 2.97, 47.53], [-4.12, 0.89, 47.43], [-4.12, 3.6, 46.9], [-1.31, 0.26, 46.8], [-6.53, 1.91, 46.54], [-6.85, 5.15, 45.87], [-3.08, 5.15, 45.89], [-1.02, 2.13, 45.87], [-4.78, 2.13, 45.9], [-2.77, 1.91, 45.22], [-5.07, 0.26, 44.96], [-0.36, 3.6, 44.86], [-0.36, 0.89, 44.33], [-5.07, 2.97, 44.23], [-2.77, 4.62, 43.97], [-3.09, 2.44, 43.3], [-6.84, 2.44, 43.33], [-4.78, 4.84, 43.3], [-1.02, 4.84, 43.33], [-6.53, 4.62, 42.65], [-1.31, 2.97, 42.39], [-4.12, 0.89, 42.29], [-4.12, 3.6, 41.76], [-1.31, 0.26, 41.66], [-6.53, 1.91, 41.4], [-6.85, 5.15, 40.73], [-3.08, 5.15, 40.76], [-1.02, 2.13, 40.73], [-4.78, 2.13, 40.76], [-2.77, 1.91, 40.09], [-5.04, 0.3, 39.76], [-0.41, 3.61, 39.73], [-0.32, 0.92, 39.17], [-5.14, 3.01, 39.16], [-2.76, 4.67, 38.76], [-2.94, 2.52, 38.21], [-6.89, 2.54, 38.35], [-4.8, 4.84, 38.11], [-0.99, 4.91, 38.12], [-6.56, 4.51, 37.46], [-1.19, 2.96, 37.22], [-4.4, 0.73, 36.86], [-4.0, 3.4, 36.86], [-1.35, 0.34, 36.52], [-6.59, 1.67, 35.41], [-6.71, 4.99, 35.42], [-3.02, 5.35, 35.65], [-0.97, 2.3, 35.49], [-4.67, 2.44, 35.42], [-2.87, 1.85, 34.86], [-0.7, 3.84, 34.7], [-5.13, 3.95, 34.61]], "largest_force_eV_per_A": 0.074}, "notes_on_the_results": {"warnings": ["In the slab of LiNbO₃, the elements' potentials have shifted from the bulk's by amounts that differ by 0.25 eV, and their mean places its edges.", "LiNbO₃'s bare levels, and so the dipole, are those of its partly filled plane, and may be far from a real surface's. So may the line-up, where the crystals hardly bond."]}, "run_times": ["structure search with the learned potential PET-MAD and D3 (128 atoms): 389 s on 16 vCPUs (AMD EPYC).", "r²SCAN+rVV10 potentials and edges of a bulk crystal in our DFT code, 2 runs (8 to 10 atoms): 6 to 10 s each on 16 vCPUs (AMD EPYC).", "HSE06 band edges of a bulk crystal in our DFT code, 2 runs (8 to 10 atoms): 9 s each on 16 vCPUs (AMD EPYC).", "r²SCAN+rVV10 relaxation of a slab in our DFT code, 5 runs (48 to 128 atoms): 40 to 606 s each on 16 vCPUs (AMD EPYC, Intel Xeon).", "r²SCAN+rVV10 single point of a slab in our DFT code, 5 runs (48 to 128 atoms): 35 to 247 s each on 16 vCPUs (AMD EPYC, Intel Xeon)."]}